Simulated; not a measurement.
{"material": "Fm-3m RbI(110) on Fdd2 Ag₂O₃(010)", "family": "junctions of semiconductors and insulators", "design": {"substrate": "Ag2O3", "film": "RbI", "fit": 1}, "method": "One abrupt interface between two stoichiometric slabs in vacuum, at 0 K, with the film strained to the substrate. Indices are on the axes of each space group's standard setting. Each crystal was relaxed beforehand in r²SCAN+rVV10 in VASP. The learned potential PET-MAD ranked its faces and endings, and with D3 chose the arrangement, and but for magnetic metals and some other magnets set the film's thinning and inner displacements and each slab's far face, which DFT holds as they are. r²SCAN+rVV10 in our DFT code (PAW, 480 eV, dipole correction) relaxed up to 6 Å on each side of the interface, and the same atoms of each slab alone, for up to three pairs of endings. The values are those of the pair with the highest work of separation less the cost of its two cuts, which is the potential's less what the bare slabs gain in DFT. Band edges are those of the unstrained bulk crystals in HSE06, plus any spin–orbit shift from r²SCAN in VASP, lined up by the atoms' potentials in each slab's middle, and followed to the interface along any field there.", "check_against_measurements": {"summary": "The valence offsets were compared with published measurements on 103 pairs, whatever face was measured, and the conduction offsets on 40, many of them derived from measured gaps. They were 0.91 and 0.93 eV off (root mean square). Half of the valence offsets were within 0.38 eV, but 19 missed by over 1 eV, and the worst by 3.9 eV. Sorted afterwards, those with a face that is said to be made neutral by a partly filled plane, or with a warning of a field, did no better than predicting no change, and those with a gap of over 6 eV were about 1.2 eV off. The work and the dipole are unchecked. About a fifth of the library was added after this comparison: most of its magnets, ordered alloys and semimetals, every crystal of over 24 atoms, and those with Pr, Nd or a noble gas.", "properties": {"valence offset": {"bar": "missed, with a mean error in a change of 0.92 eV, against a bar of 0.35 and 1.76 for predicting no change", "least_change_taken_as_resolved": "0.95 eV"}, "conduction offset": {"bar": "missed, with a mean error in a change of 0.70 eV, against a bar of 0.35 and 1.42 for predicting no change", "least_change_taken_as_resolved": "0.95 eV"}}}, "known_limit": "Our DFT code often warns that a k-mesh, which is shifted off Γ, lacks the crystal's symmetry. For 107 bulk crystals with that warning, the HSE06 gaps were within 0.1 eV of VASP's. Its effect on the slabs is untested.", "warnings": ["Nothing tests how far the two crystals would react in time, or whether this interface could be grown. Other faces, endings or oxygen contents can give very different values."], "caution": "Some of these results are doubtful; see the notes after them.", "substrate": {"formula": "Ag2O3", "space_group": "Fdd2", "lattice_lengths_A": [10.478, 12.9, 3.621], "face": "(010)", "cells_in_the_ending": 1, "outer_planes_before_relaxing": "O, Ag at 0.5 Å, O at 1.1 Å, Ag at 1.7 Å", "on_the_relaxed_bare_face": "each element's outermost atom lies at a depth of 0.0 Å for O and 0.5 Å for Ag", "hse06_gap_eV": 1.7, "r2scan_rvv10_gap_without_spin_orbit_coupling_eV": 0.71, "spin_orbit_coupling_included": true, "bare_ionisation_energy_eV": 7.61, "bare_electron_affinity_eV": 5.91}, "film": {"formula": "RbI", "space_group": "Fm-3m", "lattice_lengths_A": [7.315, 7.315, 7.315], "face": "(110)", "cells_in_the_ending": 1, "outer_planes_before_relaxing": "RbI, RbI at 2.6 Å", "on_the_relaxed_bare_face": "each element's outermost atom lies at a depth of 0.0 Å for I and 0.1 Å for Rb", "note": "The lattice lengths are the unstrained crystal's, and the bare levels the strained film's.", "hse06_gap_eV": 4.61, "r2scan_rvv10_gap_without_spin_orbit_coupling_eV": 4.42, "spin_orbit_coupling_included": true, "bare_ionisation_energy_eV": 5.92, "bare_electron_affinity_eV": 1.32}, "fit": "2 cells of RbI(110) on 4 of Ag₂O₃(010), with [001] along [001], in 75.9 Å² and 168 atoms; the film is strained by +1.3% and −1.0% in the plane and −0.7% along its normal", "values": {"valence_offset_eV": 0.32, "conduction_offset_eV": 3.23, "work_of_separation_J_per_m2": 0.83, "shortest_distance_across_A": 2.67, "interface_dipole_eV": -1.36, "alignment": "staggered (type II), with the lower conduction edge in Ag₂O₃ and the higher valence edge in RbI"}, "standard_errors": {}, "definitions": {"valence_offset_eV": "The film's valence edge less the substrate's.", "conduction_offset_eV": "The film's conduction edge less the substrate's.", "work_of_separation_J_per_m2": "The energy to part the interface into two relaxed slabs, with the film still strained.", "shortest_distance_across_A": "The shortest distance between an atom of the substrate and one of the film.", "interface_dipole_eV": "How far joining raises the film's levels against the substrate's, from where a common vacuum level puts them."}, "search": ["the learned potential PET-MAD, with D3's dispersion, relaxed 32 placings, and has a work of separation of 0.95 J/m² for this one", "Ag₂O₃ ends, before relaxing and in one cell of its face, in O, Ag at 0.5 Å, O at 1.1 Å, Ag at 1.7 Å", "RbI ends, before relaxing and in one cell of its face, in RbI, RbI at 2.6 Å"], "other_endings": [], "bonding": "shortest distance across 2.67 Å (I–Ag, the film's atom first); contacts within 1.17 times their covalent radii and 0.7 Å of both atoms' shortest: I–Ag 2.6 per nm² at 2.67–2.71 Å, Rb–O 7.9 per nm² at 2.70–3.11 Å, Rb–Ag 1.3 per nm² at 3.39 Å", "structure": {"cell_A": [[-7.242, 0.0, 0.0], [0.0, -10.478, 0.0], [0.0, 0.0, 51.84]], "symbols": "O Ag O Ag O O Ag O Ag O O Ag O Ag O O Ag O Ag O O Ag O Ag O O Ag O Ag O O Ag O Ag O O Ag O Ag O O Ag O Ag O O Ag O Ag O O Ag O Ag O O Ag O Ag O O Ag O Ag O O Ag O Ag O O Ag O Ag O O Ag O Ag O O Ag O Ag O O Ag O Ag O O Ag O Ag O O Ag O Ag O O Ag O Ag O O Ag O Ag O O Ag O Ag O O Ag O Ag O O Ag O Ag O O Ag O Ag O O Ag O Ag O O Ag O Ag O Rb I Rb I Rb I Rb I Rb I Rb I Rb I Rb I Rb I Rb I Rb I Rb I Rb I Rb I", "substrate_atoms": 140, "positions_from_the_learned_potential_A": [[-2.82, -2.61, 6.52], [-4.2, -1.3, 6.99], [-3.83, -5.21, 7.26], [-2.63, -3.8, 8.08], [-4.86, -2.46, 8.66], [-2.23, -5.06, 9.67], [-5.43, -1.25, 10.16], [-3.07, -2.62, 10.78], [-5.45, -4.02, 11.37], [-5.84, -0.18, 11.83], [-4.94, -2.8, 12.92], [-6.33, -1.38, 13.39], [-2.15, -5.24, 13.99], [-4.52, -3.86, 14.59], [-3.13, -2.44, 15.05], [-4.03, -5.06, 16.15], [-3.62, -1.24, 16.61], [-4.87, -2.62, 17.21], [-3.62, -4.0, 17.81], [-4.03, -0.18, 18.28], [-3.13, -2.8, 19.37], [-4.52, -1.38, 19.84], [-3.96, -5.24, 20.44], [-2.71, -3.86, 21.04], [-4.94, -2.44, 21.5], [-2.22, -5.06, 22.6], [-5.44, -1.23, 23.05], [-3.12, -2.6, 23.63], [-5.41, -4.04, 24.28], [-5.8, -0.18, 24.71], [-4.79, -2.89, 25.81], [-6.2, -1.49, 26.25], [-1.98, -5.24, 27.0], [-4.34, -3.87, 27.59], [-3.09, -2.42, 28.05], [-6.44, -2.61, 6.52], [-0.58, -1.3, 6.99], [-0.21, -5.21, 7.26], [-6.26, -3.8, 8.08], [-1.24, -2.46, 8.66], [-5.85, -5.06, 9.67], [-1.81, -1.25, 10.16], [-6.69, -2.62, 10.78], [-1.83, -4.02, 11.37], [-2.22, -0.18, 11.83], [-1.32, -2.8, 12.92], [-2.71, -1.38, 13.39], [-5.77, -5.24, 13.99], [-0.9, -3.86, 14.59], [-6.75, -2.44, 15.05], [-0.41, -5.06, 16.15], [-7.24, -1.24, 16.61], [-1.25, -2.62, 17.21], [-7.24, -4.0, 17.81], [-0.41, -0.18, 18.28], [-6.75, -2.8, 19.37], [-0.9, -1.38, 19.84], [-0.34, -5.24, 20.44], [-6.33, -3.86, 21.04], [-1.32, -2.44, 21.5], [-5.84, -5.06, 22.6], [-1.84, -1.22, 23.08], [-6.66, -2.63, 23.72], [-1.86, -3.97, 24.28], [-2.26, -0.18, 24.79], [-1.43, -2.72, 25.82], [-2.8, -1.33, 26.42], [-5.76, -5.23, 27.18], [-0.54, -3.92, 27.25], [-6.52, -2.55, 27.88], [-1.01, -7.85, 6.52], [-2.39, -6.54, 6.99], [-2.02, -10.45, 7.26], [-0.82, -9.04, 8.08], [-3.05, -7.7, 8.66], [-0.42, -10.3, 9.67], [-3.62, -6.48, 10.16], [-1.26, -7.86, 10.78], [-3.64, -9.26, 11.37], [-4.03, -5.42, 11.83], [-3.13, -8.04, 12.92], [-4.52, -6.62, 13.39], [-0.34, 0.0, 13.99], [-2.71, -9.09, 14.59], [-1.32, -7.68, 15.05], [-2.22, -10.3, 16.15], [-1.81, -6.47, 16.61], [-3.06, -7.86, 17.21], [-1.81, -9.24, 17.81], [-2.22, -5.42, 18.28], [-1.32, -8.04, 19.37], [-2.71, -6.62, 19.84], [-2.15, 0.0, 20.44], [-0.9, -9.09, 21.04], [-3.13, -7.68, 21.5], [-0.41, -10.3, 22.6], [-3.63, -6.48, 23.06], [-1.27, -7.86, 23.65], [-3.62, -9.23, 24.29], [-4.02, -5.44, 24.76], [-3.11, -8.06, 25.88], [-4.5, -6.62, 26.38], [-0.06, -0.06, 26.97], [-2.59, -9.04, 27.65], [-1.13, -7.74, 27.93], [-4.63, -7.85, 6.52], [-6.01, -6.54, 6.99], [-5.64, -10.45, 7.26], [-4.45, -9.04, 8.08], [-6.67, -7.7, 8.66], [-4.04, -10.3, 9.67], [-0.0, -6.48, 10.16], [-4.88, -7.86, 10.78], [-0.02, -9.26, 11.37], [-0.41, -5.42, 11.83], [-6.75, -8.04, 12.92], [-0.9, -6.62, 13.39], [-3.96, 0.0, 13.99], [-6.33, -9.09, 14.59], [-4.94, -7.68, 15.05], [-5.84, -10.3, 16.15], [-5.43, -6.47, 16.61], [-6.68, -7.86, 17.21], [-5.43, -9.24, 17.81], [-5.84, -5.42, 18.28], [-4.94, -8.04, 19.37], [-6.33, -6.62, 19.84], [-5.77, 0.0, 20.44], [-4.52, -9.09, 21.04], [-6.75, -7.68, 21.5], [-4.03, -10.3, 22.6], [-0.03, -6.46, 23.05], [-4.88, -7.86, 23.67], [-0.01, -9.25, 24.26], [-0.44, -5.4, 24.72], [-6.73, -8.01, 25.73], [-0.89, -6.69, 26.26], [-4.04, -10.4, 27.37], [-5.92, -9.17, 27.26], [-4.82, -7.71, 27.98], [-6.27, -5.27, 45.25], [-2.65, -0.02, 45.32], [-2.64, -2.65, 42.82], [-6.26, -2.65, 42.82], [-6.27, -0.03, 40.21], [-2.64, -5.27, 40.21], [-2.64, -2.65, 37.64], [-6.27, -2.65, 37.64], [-6.27, -0.03, 35.07], [-2.64, -0.03, 35.07], [-2.58, -2.56, 32.46], [-6.27, -2.68, 32.65], [-5.29, -1.01, 29.66], [-1.78, -10.16, 29.93], [-6.27, -0.03, 45.25], [-2.65, -5.26, 45.32], [-2.64, -7.88, 42.82], [-6.26, -7.89, 42.82], [-6.27, -5.27, 40.21], [-2.64, -0.03, 40.21], [-2.64, -7.89, 37.64], [-6.27, -7.89, 37.64], [-6.27, -5.27, 35.07], [-2.64, -5.27, 35.07], [-2.72, -7.77, 32.42], [-6.28, -7.96, 32.67], [-6.79, -6.34, 29.58], [-3.47, -4.96, 29.91]], "relaxed_positions_A": [[-2.82, -2.61, 6.52], [-4.2, -1.3, 6.99], [-3.83, -5.21, 7.26], [-2.63, -3.8, 8.08], [-4.86, -2.46, 8.66], [-2.23, -5.06, 9.67], [-5.43, -1.25, 10.16], [-3.07, -2.62, 10.78], [-5.45, -4.02, 11.37], [-5.84, -0.18, 11.83], [-4.94, -2.8, 12.92], [-6.33, -1.38, 13.39], [-2.15, -5.24, 13.99], [-4.52, -3.86, 14.59], [-3.13, -2.44, 15.05], [-4.03, -5.06, 16.15], [-3.62, -1.24, 16.61], [-4.87, -2.62, 17.21], [-3.62, -4.0, 17.81], [-4.03, -0.18, 18.28], [-3.13, -2.8, 19.37], [-4.52, -1.38, 19.84], [-3.96, -5.24, 20.44], [-2.71, -3.86, 21.04], [-4.94, -2.44, 21.5], [-2.22, -5.06, 22.6], [-5.41, -1.24, 23.06], [-3.08, -2.61, 23.63], [-5.38, -4.03, 24.26], [-5.8, -0.18, 24.7], [-4.83, -2.87, 25.8], [-6.2, -1.45, 26.25], [-1.91, -5.31, 27.01], [-4.35, -3.86, 27.58], [-3.04, -2.45, 28.01], [-6.44, -2.61, 6.52], [-0.58, -1.3, 6.99], [-0.21, -5.21, 7.26], [-6.26, -3.8, 8.08], [-1.24, -2.46, 8.66], [-5.85, -5.06, 9.67], [-1.81, -1.25, 10.16], [-6.69, -2.62, 10.78], [-1.83, -4.02, 11.37], [-2.22, -0.18, 11.83], [-1.32, -2.8, 12.92], [-2.71, -1.38, 13.39], [-5.77, -5.24, 13.99], [-0.9, -3.86, 14.59], [-6.75, -2.44, 15.05], [-0.41, -5.06, 16.15], [-7.24, -1.24, 16.61], [-1.25, -2.62, 17.21], [-7.24, -4.0, 17.81], [-0.41, -0.18, 18.28], [-6.75, -2.8, 19.37], [-0.9, -1.38, 19.84], [-0.34, -5.24, 20.44], [-6.33, -3.86, 21.04], [-1.32, -2.44, 21.5], [-5.84, -5.06, 22.6], [-1.82, -1.22, 23.08], [-6.64, -2.63, 23.69], [-1.83, -3.98, 24.25], [-2.28, -0.18, 24.79], [-1.4, -2.72, 25.79], [-2.77, -1.36, 26.4], [-5.78, -5.2, 27.2], [-0.55, -3.92, 27.25], [-6.56, -2.53, 27.86], [-1.01, -7.85, 6.52], [-2.39, -6.54, 6.99], [-2.02, -10.45, 7.26], [-0.82, -9.04, 8.08], [-3.05, -7.7, 8.66], [-0.42, -10.3, 9.67], [-3.62, -6.48, 10.16], [-1.26, -7.86, 10.78], [-3.64, -9.26, 11.37], [-4.03, -5.42, 11.83], [-3.13, -8.04, 12.92], [-4.52, -6.62, 13.39], [-0.34, 0.0, 13.99], [-2.71, -9.09, 14.59], [-1.32, -7.68, 15.05], [-2.22, -10.3, 16.15], [-1.81, -6.47, 16.61], [-3.06, -7.86, 17.21], [-1.81, -9.24, 17.81], [-2.22, -5.42, 18.28], [-1.32, -8.04, 19.37], [-2.71, -6.62, 19.84], [-2.15, 0.0, 20.44], [-0.9, -9.09, 21.04], [-3.13, -7.68, 21.5], [-0.41, -10.3, 22.6], [-3.6, -6.48, 23.08], [-1.24, -7.87, 23.63], [-3.61, -9.23, 24.28], [-4.04, -5.45, 24.78], [-3.12, -8.03, 25.87], [-4.51, -6.62, 26.39], [-0.13, -0.05, 26.94], [-2.55, -9.08, 27.58], [-0.97, -7.88, 27.83], [-4.63, -7.85, 6.52], [-6.01, -6.54, 6.99], [-5.64, -10.45, 7.26], [-4.45, -9.04, 8.08], [-6.67, -7.7, 8.66], [-4.04, -10.3, 9.67], [-0.0, -6.48, 10.16], [-4.88, -7.86, 10.78], [-0.02, -9.26, 11.37], [-0.41, -5.42, 11.83], [-6.75, -8.04, 12.92], [-0.9, -6.62, 13.39], [-3.96, 0.0, 13.99], [-6.33, -9.09, 14.59], [-4.94, -7.68, 15.05], [-5.84, -10.3, 16.15], [-5.43, -6.47, 16.61], [-6.68, -7.86, 17.21], [-5.43, -9.24, 17.81], [-5.84, -5.42, 18.28], [-4.94, -8.04, 19.37], [-6.33, -6.62, 19.84], [-5.77, 0.0, 20.44], [-4.52, -9.09, 21.04], [-6.75, -7.68, 21.5], [-4.03, -10.3, 22.6], [-0.0, -6.46, 23.05], [-4.84, -7.86, 23.64], [0.04, -9.24, 24.21], [-0.43, -5.4, 24.72], [-6.64, -7.99, 25.64], [-0.79, -6.71, 26.24], [-4.03, -10.39, 27.25], [-6.06, -9.14, 27.34], [-4.89, -7.71, 27.99], [-6.28, -5.33, 45.23], [-2.66, -0.07, 45.3], [-2.65, -2.7, 42.79], [-6.27, -2.7, 42.8], [-6.27, -0.08, 40.19], [-2.65, -5.32, 40.19], [-2.65, -2.7, 37.62], [-6.27, -2.7, 37.62], [-6.27, -0.08, 35.05], [-2.65, -0.08, 35.05], [-2.61, -2.63, 32.51], [-6.29, -2.76, 32.56], [-5.24, -1.0, 29.66], [-1.8, -10.19, 29.88], [-6.28, -0.09, 45.23], [-2.66, -5.31, 45.3], [-2.65, -7.94, 42.79], [-6.27, -7.94, 42.8], [-6.27, -5.32, 40.19], [-2.65, -0.08, 40.19], [-2.65, -7.94, 37.62], [-6.27, -7.94, 37.62], [-6.27, -5.32, 35.05], [-2.65, -5.32, 35.05], [-2.71, -7.85, 32.51], [-6.28, -8.05, 32.59], [-6.86, -6.28, 29.61], [-3.5, -4.99, 29.89]], "largest_force_eV_per_A": 0.052}, "notes_on_the_results": {"warnings": ["The joined cell has rearranged, moving an atom of Rb in RbI by 1.4 Å, and another search could end elsewhere."]}, "run_times": ["structure search with the learned potential PET-MAD and D3 (168 atoms): 377 s on 16 vCPUs (AMD EPYC).", "r²SCAN+rVV10 potentials and edges of a bulk crystal in our DFT code, 2 runs (2 to 10 atoms): 3 to 10 s each on 16 vCPUs (AMD EPYC, Intel Xeon).", "HSE06 band edges of a bulk crystal in our DFT code, 2 runs (2 to 10 atoms): 5 to 29 s each on 16 vCPUs (AMD EPYC, Intel Xeon).", "r²SCAN+rVV10 relaxation of a slab in our DFT code, 3 runs (28 to 168 atoms): 32 to 823 s each on 16 vCPUs (Intel Xeon).", "r²SCAN+rVV10 single point of a slab in our DFT code, 3 runs (28 to 168 atoms): 23 to 204 s each on 16 vCPUs (AMD EPYC, Intel Xeon)."]}